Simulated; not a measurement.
{"series": "Pairs of C on a site of O with a defect on a site of Al in α-Al2O3, at the charge 0", "what_changes": "the partner", "about": "These values are gathered from the members' own records, and the series may have further members that aren't given here. A pair of members is compared in the methods that have both. The methods disagree on it if two put it in opposite orders, each by more than any stated margin, and it's otherwise too close to tell if one is within that margin. Signs are counted likewise. A percentage is null where the mean size is within the margin. Agreement between methods doesn't show that they're right.", "quantities": [{"quantity": "the relaxation volume, in Å³", "methods_and_checks": ["Plane-wave PAW DFT, from supercells' stresses, with each method on its own lattice. Against measurements, and as a share of their mean size, HSE06 missed the volumes of 12 dopants in Si, Ge, GaAs and diamond by 20% on average, the pressure shifts of 16 levels in Si, Ge, GaAs and InP by 19%, and the traceless dipoles of 6 defects in Si and diamond by 26%, with every clear sign right. Most of those levels' shifts are largely the band's own. No other host was checked, and so no oxide or nitride."], "members": [{"member": "C on a site of Al", "HSE06": 3.1, "DD-r²SCAN": 3.0, "r²SCAN": 3.0}, {"member": "Ga on a site of Al", "HSE06": 8.2, "DD-r²SCAN": 8.1, "r²SCAN": 8.2}, {"member": "Ge on a site of Al", "HSE06": 6.9, "DD-r²SCAN": 6.7, "r²SCAN": 7.0}, {"member": "Hf on a site of Al", "HSE06": 15.4, "DD-r²SCAN": 15.4, "r²SCAN": 15.3}, {"member": "La on a site of Al", "HSE06": 22.3, "DD-r²SCAN": 22.1, "r²SCAN": 22.4}, {"member": "Mg on a site of Al", "HSE06": 9.5, "DD-r²SCAN": 9.2, "r²SCAN": 9.4}, {"member": "Si on a site of Al", "HSE06": 2.7, "DD-r²SCAN": 2.7, "r²SCAN": 2.8}, {"member": "Y on a site of Al", "HSE06": 18.1, "DD-r²SCAN": 18.0, "r²SCAN": 18.2}, {"member": "Zr on a site of Al", "HSE06": 15.5, "DD-r²SCAN": 15.6, "r²SCAN": 15.7}], "agreement": {"margin": 0.7, "all methods": {"on_each_member's_sign": {"agree": 9, "disagree": 0}, "on_each_pair's_order": {"agree": 34, "disagree": 0, "too_close_to_tell": 2}}, "DD-r²SCAN against HSE06": {"on_each_member's_sign": {"agree": 9, "disagree": 0}, "on_each_pair's_order": {"agree": 34, "disagree": 0, "too_close_to_tell": 2}, "mean_difference": -0.1, "mean_absolute_difference_as_percent_of_the_mean_size": 1.1, "mean_absolute_difference_in_changes_between_members_as_percent_of_their_mean_size": 1.8}, "r²SCAN against HSE06": {"on_each_member's_sign": {"agree": 9, "disagree": 0}, "on_each_pair's_order": {"agree": 34, "disagree": 0, "too_close_to_tell": 2}, "mean_difference": 0.0333, "mean_absolute_difference_as_percent_of_the_mean_size": 0.9, "mean_absolute_difference_in_changes_between_members_as_percent_of_their_mean_size": 1.6}}}]}